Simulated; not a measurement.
{"formula": "BiO2", "space_group": "Pnna", "property": "Bader charges", "method": {"name": "r²SCAN, with Bader's analysis of the density", "program": "our DFT code", "known_error": "In our tests on over 100 crystals, our DFT code's and VASP's mean charges of an element differed by 0.01 e in the median, and by about 0.3 e at most, in perchlorates, where our DFT code's match a calculation with all the electrons."}, "notes": ["Sites are numbered by element in the order of the structure's list, and are given only where an element's atoms differ by 0.05 e or more.", "A Bader charge is not an oxidation state: in a salt it's usually smaller, and in an alloy it also counts how the atoms share the space.", "Our own script averages the atoms' charges, and gives any maximum of the density on a bond between two like atoms of a non-metal or metalloid to those atoms.", "The values leave out spin–orbit coupling.", "The remaining notes are on the crystal's structure and ground state.", "The gap in r²SCAN is typically 20 to 30% too narrow, by our tests."], "values": {"mean_charges_e": {"Bi": 2.32, "O": -1.16}, "charges_of_unlike_sites_e": {"Bi1": 2.01, "Bi2": 2.64}, "mean_basin_volumes_Å3": {"Bi": 16.2, "O": 14.2}}, "structure": {"cell": {"a": 5.805, "b": 12.079, "c": 5.096}, "sites": [["Bi", "4c", 0.25, 0, 0.2237], ["Bi", "4d", 0.6313, 0.25, 0.25], ["O", "8e", 0.0761, 0.0951, 0.9255], ["O", "8e", 0.1283, 0.6792, 0.0047]], "relaxed_in": "r²SCAN", "starting_structure": "a guess, made by putting other elements into another crystal's structure, and relaxing or resizing it with learned potentials"}, "ground_state": {"method": "r²SCAN", "program": "our DFT code", "energy_above_hull_meV_per_atom": 1, "magnetic_order": "none"}, "run_times": {"this_property": ["Our DFT code, r²SCAN single point with Bader charges (24 atoms, 120 k-points): 12 s on 16 vCPUs (AMD EPYC)."]}}